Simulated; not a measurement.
{"formula": "CuMg31O32", "space_group": "Pm-3m", "property": "magnetic ground state among collinear orders", "method": {"name": "r²SCAN", "program": "dft", "known_error": "On insulators without a U in our tests, it told rightly whether a magnet has a net moment or is an antiferromagnet in 124 of 135, missed measured ordered moments by 0.4 μB on average, and gave an order to 9 of 22 that really have none. Its competing phases and elements may have used one too. Put on one zero, their energies agreed within 0.13 meV per atom in nine of ten, but about one magnetic run in fifty ended in another state."}, "notes": ["The moments are spins alone, and a site's is that within a sphere whose radius is about 0.4 of its atom's shortest bond.", "A label such as O1 counts that element's sites, in the structure's order."], "caution": "Some of these results are doubtful; see the notes after them.", "values": {"magnetic_order": "ferromagnetic", "kind_of_order_is_decided_in_this_method": false, "net_moment_μB_per_formula_unit": 1.0, "magnetisation_T": 0.02, "site_moments_μB": {"Cu": 0.69, "O1": [0.09, 0.03]}}, "structure": {"cell": {"a": 8.411}, "sites": [["Cu", "1a", 0, 0, 0], ["Mg", "1b", 0.5, 0.5, 0.5], ["Mg", "3c", 0, 0.5, 0.5], ["Mg", "3d", 0.5, 0, 0], ["Mg", "12i", 0, 0.2495, 0.2495], ["Mg", "12j", 0.5, 0.2499, 0.2499], ["O", "6e", 0.2522, 0, 0], ["O", "6f", 0.25, 0.5, 0.5], ["O", "8g", 0.2497, 0.2497, 0.2497], ["O", "12h", 0.2499, 0.5, 0]], "relaxed_in": "r²SCAN", "starting_structure": "a guess, made by putting other elements into another crystal's structure, and relaxing or resizing it with learned potentials"}, "ground_state": {"method": "r²SCAN", "program": "dft", "energy_above_hull_meV_per_atom": 9}, "notes_on_the_results": {"notes": ["The magnetic order is undecided, since the lowest states are too close to rank with confidence. One of them has opposed spins and no net moment, and the values are for another. The spins lie 8.4 Å or more apart and hardly couple, so they would be paramagnetic at all but the lowest temperatures.", "This is the lowest state found from 14 collinear starts. With the two compared states relaxed and with the full k-points, the best other state, in which the share of Cu–Cu pairs that are opposed is all at 8.38 Å and none at 8.43 Å, lies within 0.1 meV per Cu of it.", "Parallel spins gain 183 meV per Cu on leaving the crystal's symmetry, under which the electrons share a degenerate level's orbitals equally. That comes from filling some of those orbitals rather than others, together with the distortion, and mostly from the filling if the atoms hardly move.", "A distortion to a lower symmetry strains the crystal by up to 0.4% and shifts atoms by up to 0.08 Å, which is averaged out in the structure that is given. Before that averaging, Cu has 6 O (2 at 2.03 and 4 at 2.17 Å).", "Without a U, the gap in r²SCAN of a compound with moments on an open d shell can be several times too narrow."]}}